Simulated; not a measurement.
{"material": "F-43m GaSb(100) on P6₃cm GdInO₃(10-10)", "family": "junctions of semiconductors and insulators", "design": {"substrate": "GdInO3", "film": "GaSb", "fit": 1}, "method": "One abrupt interface between two stoichiometric slabs in vacuum, at 0 K, with the film strained to the substrate. Indices are on the axes of each space group's standard setting. Each crystal was relaxed beforehand in r²SCAN+rVV10 in VASP. The learned potential PET-MAD ranked its faces and endings, and with D3 chose the arrangement, and but for magnetic metals and some other magnets set the film's thinning and inner displacements and each slab's far face, which DFT holds as they are. r²SCAN+rVV10 in our DFT code (PAW, 480 eV, dipole correction) relaxed up to 6 Å on each side of the interface, and the same atoms of each slab alone, for up to three pairs of endings. The values are those of the pair with the highest work of separation less the cost of its two cuts, which is the potential's less what the bare slabs gain in DFT. Band edges are those of the unstrained bulk crystals in HSE06, plus any spin–orbit shift from r²SCAN in VASP, lined up by the atoms' potentials in each slab's middle, and followed to the interface along any field there.", "check_against_measurements": {"summary": "The valence offsets were compared with published measurements on 103 pairs, whatever face was measured, and the conduction offsets on 40, many of them derived from measured gaps. They were 0.91 and 0.93 eV off (root mean square). Half of the valence offsets were within 0.38 eV, but 19 missed by over 1 eV, and the worst by 3.9 eV. Sorted afterwards, those with a face that is said to be made neutral by a partly filled plane, or with a warning of a field, did no better than predicting no change, and those with a gap of over 6 eV were about 1.2 eV off. The work and the dipole are unchecked. About a fifth of the library was added after this comparison: most of its magnets, ordered alloys and semimetals, every crystal of over 24 atoms, and those with Pr, Nd or a noble gas.", "properties": {"valence offset": {"bar": "missed, with a mean error in a change of 0.92 eV, against a bar of 0.35 and 1.76 for predicting no change", "least_change_taken_as_resolved": "0.95 eV"}, "conduction offset": {"bar": "missed, with a mean error in a change of 0.70 eV, against a bar of 0.35 and 1.42 for predicting no change", "least_change_taken_as_resolved": "0.95 eV"}}}, "known_limit": "Where our DFT code holds a lanthanide's 4f shell in the core, it uses pslibrary's PAW files with an added f projector. That projector was set by agreement with VASP, so a repeat in VASP isn't wholly independent. Our DFT code often warns that a k-mesh, which is shifted off Γ, lacks the crystal's symmetry. For 107 bulk crystals with that warning, the HSE06 gaps were within 0.1 eV of VASP's. Its effect on the slabs is untested.", "warnings": ["The 4f electrons of Gd are held in the core, as for a trivalent atom, by pslibrary's PAW files with an added f projector that was set by agreement with VASP.", "Only those faces of GdInO₃ that have small cells were tried, so it may have one of lower energy.", "Nothing tests how far the two crystals would react in time, or whether this interface could be grown. Other faces, endings or oxygen contents can give very different values."], "caution": "Some of these results are doubtful; see the notes after them.", "substrate": {"formula": "GdInO3", "space_group": "P6_3cm", "lattice_lengths_A": [6.323, 6.323, 12.297], "face": "(10-10)", "cells_in_the_ending": 1, "outer_planes_before_relaxing": "Gd₂In₂O₄, O₂ at 0.3 Å, Gd₂In₂O₄ at 1.9 Å, O₂ at 2.1 Å", "on_the_relaxed_bare_face": "each element's outermost atom lies at a depth of 0.0 Å for O, 0.2 Å for In and 0.3 Å for Gd", "hse06_gap_eV": 3.54, "r2scan_rvv10_gap_without_spin_orbit_coupling_eV": 2.57, "spin_orbit_coupling_included": true, "bare_ionisation_energy_eV": 6.38, "bare_electron_affinity_eV": 2.84}, "film": {"formula": "GaSb", "space_group": "F-43m", "lattice_lengths_A": [6.11, 6.11, 6.11], "face": "(100)", "cells_in_the_ending": 2, "outer_planes_before_relaxing": "Ga, Sb₂ at 1.5 Å", "on_the_relaxed_bare_face": "each element's outermost atom lies at a depth of 0.0 Å for Ga and 0.1 Å for Sb", "note": "The lattice lengths are the unstrained crystal's, and the bare levels the strained film's.", "hse06_gap_eV": 0.61, "r2scan_rvv10_gap_without_spin_orbit_coupling_eV": 0.49, "spin_orbit_coupling_included": true, "bare_ionisation_energy_eV": 4.41, "bare_electron_affinity_eV": 3.8}, "fit": "4 cells of GaSb(100) on 1 of GdInO₃(10-10), with [010] along [1-210], in 77.8 Å² and 184 atoms; the film is strained by +3.5% and +0.6% in the plane and −1.8% along its normal", "values": {"valence_offset_eV": 2.88, "conduction_offset_eV": -0.04, "work_of_separation_J_per_m2": 1.24, "shortest_distance_across_A": 1.85, "interface_dipole_eV": 0.92, "alignment": "between types I and II, as the two conduction edges are nearly level"}, "standard_errors": {}, "definitions": {"valence_offset_eV": "The film's valence edge less the substrate's.", "conduction_offset_eV": "The film's conduction edge less the substrate's.", "work_of_separation_J_per_m2": "The energy to part the interface into two relaxed slabs, with the film still strained.", "shortest_distance_across_A": "The shortest distance between an atom of the substrate and one of the film.", "interface_dipole_eV": "How far joining raises the film's levels against the substrate's, from where a common vacuum level puts them."}, "search": ["the learned potential PET-MAD, with D3's dispersion, relaxed 48 placings of 6 pairs of endings, and has a work of separation of 1.25 J/m² for this one", "GdInO₃ ends, before relaxing and in one cell of its face, in Gd₂In₂O₄, O₂ at 0.3 Å, Gd₂In₂O₄ at 1.9 Å, O₂ at 2.1 Å", "GaSb(100) is made neutral by a partly filled outer plane, and ends, before relaxing and in 2 cells of its face, in Ga, Sb₂ at 1.5 Å", "the potential has no spin, and was given Y in place of Gd"], "other_endings": ["in the same DFT with GdInO₃ ending in Gd₂In₂O₄, O₂ at 0.3 Å, Gd₂In₂O₆ at 2.0 Å, which ranks 0.06 J/m² behind: valence offset +3.27 eV, conduction offset +0.34 eV, dipole +1.28 eV and work of separation 1.18 J/m², with a bare ionisation energy of 6.39 eV for GdInO₃ and Ga–O nearest across (its joined cell's furthest atom, of Ga, moved 0.90 Å; less sure, for a rearranged bare slab)", "in the same DFT with GdInO₃ ending in Gd₂In₂O₆, Gd₂In₂O₄ at 1.8 Å, O₂ at 2.0 Å, which ranks 0.06 J/m² behind: valence offset +3.29 eV, conduction offset +0.36 eV, dipole +1.33 eV and work of separation 1.18 J/m², with a bare ionisation energy of 6.37 eV for GdInO₃ and Ga–O nearest across (its joined cell's furthest atom, of Ga, moved 0.78 Å; less sure, for charge in r²SCAN's own bands and a rearranged bare slab)"], "bonding": "shortest distance across 1.85 Å (Ga–O, the film's atom first); contacts within 1.17 times their covalent radii and 0.7 Å of both atoms' shortest: Ga–O 3.9 per nm² at 1.85–1.95 Å, Sb–In 2.6 per nm² at 2.83–2.97 Å, Sb–Gd 2.6 per nm² at 3.15–3.29 Å", "structure": {"cell_A": [[6.323, 0.0, 0.0], [0.0, 12.297, 0.0], [0.0, 0.0, 57.6]], "symbols": "Gd Gd In In O O O O O O O O Gd Gd O O In In O O O O In In Gd Gd O O O O Gd Gd In In O O O O O O O O Gd Gd O O In In O O O O In In Gd Gd O O O O Gd Gd In In O O O O O O O O Gd Gd O O In In O O O O In In Gd Gd O O O O Gd Gd In In O O O O O O O O Gd Gd O O In In O O O O In In Gd Gd O O O O Ga Sb Sb Ga Ga Sb Sb Ga Ga Sb Sb Ga Ga Sb Sb Ga Ga Sb Sb Ga Ga Sb Sb Ga Ga Sb Sb Ga Ga Sb Sb Ga Ga Sb Sb Ga Ga Sb Sb Ga Ga Sb Sb Ga Ga Sb Sb Ga Ga Sb Sb Ga Ga Sb Sb Ga Ga Sb Sb Ga Ga Sb Sb Ga", "substrate_atoms": 120, "positions_from_the_learned_potential_A": [[6.29, 0.13, 7.11], [0.04, 6.28, 7.11], [4.5, 9.04, 7.02], [1.83, 2.89, 7.02], [0.22, 8.54, 6.86], [6.11, 2.39, 6.86], [4.56, 11.05, 6.85], [1.76, 4.9, 6.85], [4.18, 7.03, 7.0], [2.15, 0.88, 7.0], [0.98, 11.14, 8.55], [5.35, 4.99, 8.55], [3.15, 11.88, 8.62], [3.17, 5.74, 8.62], [3.19, 9.4, 8.7], [3.13, 3.25, 8.7], [1.13, 9.02, 8.66], [5.19, 2.87, 8.66], [1.17, 6.9, 8.9], [5.15, 0.75, 8.9], [2.02, 0.76, 10.34], [4.3, 6.91, 10.34], [2.09, 2.85, 10.51], [4.24, 9.0, 10.51], [6.32, 5.7, 10.54], [6.32, 11.85, 10.54], [6.3, 3.18, 10.46], [0.02, 9.33, 10.46], [2.18, 4.95, 10.65], [4.14, 11.1, 10.65], [3.16, 0.02, 12.3], [3.16, 6.17, 12.3], [1.05, 8.99, 12.3], [5.27, 2.84, 12.3], [3.16, 8.61, 12.3], [3.16, 2.46, 12.3], [1.23, 11.08, 12.3], [5.09, 4.93, 12.3], [0.87, 6.91, 12.3], [5.45, 0.76, 12.3], [4.13, 11.08, 13.97], [2.2, 4.93, 13.97], [6.32, 11.86, 14.12], [6.32, 5.71, 14.12], [6.32, 9.32, 14.12], [6.32, 3.18, 14.12], [4.22, 8.99, 14.12], [2.11, 2.84, 14.12], [4.31, 6.91, 14.28], [2.02, 0.76, 14.28], [5.18, 0.76, 15.79], [1.15, 6.91, 15.79], [5.27, 2.84, 15.95], [1.05, 8.99, 15.95], [3.16, 5.71, 15.95], [3.16, 11.86, 15.95], [3.16, 3.18, 15.95], [3.16, 9.32, 15.95], [5.36, 4.93, 16.1], [0.97, 11.08, 16.1], [6.32, 0.02, 17.77], [6.32, 6.17, 17.77], [4.21, 8.99, 17.77], [2.11, 2.84, 17.77], [6.32, 8.61, 17.77], [6.32, 2.46, 17.77], [4.39, 11.08, 17.77], [1.93, 4.93, 17.77], [4.03, 6.91, 17.77], [2.29, 0.76, 17.77], [0.97, 11.08, 19.45], [5.36, 4.93, 19.45], [3.16, 11.86, 19.6], [3.16, 5.71, 19.6], [3.16, 9.32, 19.6], [3.16, 3.18, 19.6], [1.05, 8.99, 19.6], [5.27, 2.84, 19.6], [1.15, 6.91, 19.76], [5.18, 0.76, 19.76], [2.02, 0.76, 21.26], [4.31, 6.91, 21.26], [2.11, 2.84, 21.42], [4.22, 8.99, 21.42], [0.0, 5.71, 21.42], [0.0, 11.86, 21.42], [0.0, 3.18, 21.42], [0.0, 9.32, 21.42], [2.2, 4.93, 21.58], [4.13, 11.08, 21.58], [3.15, 0.03, 23.15], [3.17, 6.18, 23.16], [1.05, 9.01, 23.27], [5.28, 2.84, 23.27], [3.15, 8.57, 23.23], [3.17, 2.45, 23.23], [1.21, 11.09, 23.25], [5.12, 4.94, 23.25], [0.86, 6.92, 23.24], [5.46, 0.78, 23.21], [4.15, 11.05, 24.73], [2.19, 4.98, 24.8], [6.24, 11.92, 25.02], [0.07, 5.7, 24.99], [6.3, 9.32, 25.13], [0.01, 3.2, 25.14], [4.2, 8.95, 25.05], [2.12, 2.83, 25.04], [4.38, 6.85, 25.18], [1.97, 0.72, 25.18], [4.91, 0.76, 26.44], [1.33, 6.84, 26.73], [5.25, 2.76, 26.97], [0.97, 8.99, 26.98], [3.31, 5.61, 26.61], [3.15, 11.76, 26.53], [3.34, 3.4, 26.58], [2.92, 9.49, 26.57], [5.57, 5.06, 27.19], [0.78, 11.25, 27.14], [4.16, 9.64, 50.75], [2.37, 1.74, 50.67], [5.95, 11.4, 50.67], [1.0, 9.64, 49.09], [4.16, 0.42, 49.08], [5.74, 1.96, 47.54], [2.58, 11.17, 47.54], [4.16, 3.49, 46.05], [0.99, 0.41, 46.05], [2.58, 1.95, 44.55], [5.74, 11.17, 44.55], [0.99, 3.49, 43.05], [4.16, 0.41, 43.05], [5.74, 1.95, 41.55], [2.58, 11.17, 41.55], [4.16, 9.63, 40.05], [0.99, 0.41, 40.05], [2.58, 1.95, 38.55], [5.74, 11.17, 38.55], [0.99, 3.49, 37.05], [4.16, 0.41, 37.05], [5.74, 1.95, 35.55], [2.58, 11.17, 35.55], [4.16, 9.63, 34.05], [0.99, 0.41, 34.05], [2.55, 1.97, 32.62], [5.77, 11.16, 32.56], [0.96, 9.55, 30.98], [4.08, 0.4, 31.16], [5.74, 1.87, 29.61], [2.96, 10.88, 29.69], [0.85, 12.12, 28.77], [4.16, 3.5, 50.75], [2.37, 7.89, 50.67], [5.95, 5.25, 50.67], [1.0, 3.49, 49.09], [4.16, 6.57, 49.08], [5.74, 8.11, 47.54], [2.58, 5.02, 47.54], [4.16, 9.63, 46.05], [0.99, 6.56, 46.05], [2.58, 8.1, 44.55], [5.74, 5.02, 44.55], [0.99, 9.63, 43.05], [4.16, 6.56, 43.05], [5.74, 8.1, 41.55], [2.58, 5.02, 41.55], [4.16, 3.49, 40.05], [0.99, 6.56, 40.05], [2.58, 8.1, 38.55], [5.74, 5.02, 38.55], [0.99, 9.63, 37.05], [4.16, 6.56, 37.05], [5.74, 8.1, 35.55], [2.58, 5.02, 35.55], [4.16, 3.49, 34.05], [0.99, 6.56, 34.05], [2.55, 8.11, 32.57], [5.68, 5.07, 32.52], [0.95, 3.46, 31.11], [3.96, 6.53, 30.96], [5.6, 8.24, 29.33], [2.54, 4.79, 29.53], [0.45, 6.05, 28.27]], "relaxed_positions_A": [[6.29, 0.13, 7.11], [0.04, 6.28, 7.11], [4.5, 9.04, 7.02], [1.83, 2.89, 7.02], [0.22, 8.54, 6.86], [6.11, 2.39, 6.86], [4.56, 11.05, 6.85], [1.76, 4.9, 6.85], [4.18, 7.03, 7.0], [2.15, 0.88, 7.0], [0.98, 11.14, 8.55], [5.35, 4.99, 8.55], [3.15, 11.88, 8.62], [3.17, 5.74, 8.62], [3.19, 9.4, 8.7], [3.13, 3.25, 8.7], [1.13, 9.02, 8.66], [5.19, 2.87, 8.66], [1.17, 6.9, 8.9], [5.15, 0.75, 8.9], [2.02, 0.76, 10.34], [4.3, 6.91, 10.34], [2.09, 2.85, 10.51], [4.24, 9.0, 10.51], [6.32, 5.7, 10.54], [6.32, 11.85, 10.54], [6.3, 3.18, 10.46], [0.02, 9.33, 10.46], [2.18, 4.95, 10.65], [4.14, 11.1, 10.65], [3.16, 0.02, 12.3], [3.16, 6.17, 12.3], [1.05, 8.99, 12.3], [5.27, 2.84, 12.3], [3.16, 8.61, 12.3], [3.16, 2.46, 12.3], [1.23, 11.08, 12.3], [5.09, 4.93, 12.3], [0.87, 6.91, 12.3], [5.45, 0.76, 12.3], [4.13, 11.08, 13.97], [2.2, 4.93, 13.97], [6.32, 11.86, 14.12], [6.32, 5.71, 14.12], [6.32, 9.32, 14.12], [6.32, 3.18, 14.12], [4.22, 8.99, 14.12], [2.11, 2.84, 14.12], [4.31, 6.91, 14.28], [2.02, 0.76, 14.28], [5.18, 0.76, 15.79], [1.15, 6.91, 15.79], [5.27, 2.84, 15.95], [1.05, 8.99, 15.95], [3.16, 5.71, 15.95], [3.16, 11.86, 15.95], [3.16, 3.18, 15.95], [3.16, 9.32, 15.95], [5.36, 4.93, 16.1], [0.97, 11.08, 16.1], [6.32, 0.02, 17.77], [6.32, 6.17, 17.77], [4.21, 8.99, 17.77], [2.11, 2.84, 17.77], [6.32, 8.61, 17.77], [6.32, 2.46, 17.77], [4.39, 11.08, 17.77], [1.93, 4.93, 17.77], [4.03, 6.91, 17.77], [2.29, 0.76, 17.77], [0.97, 11.08, 19.45], [5.36, 4.93, 19.45], [3.16, 11.86, 19.6], [3.16, 5.71, 19.6], [3.16, 9.32, 19.6], [3.16, 3.18, 19.6], [1.05, 8.99, 19.6], [5.27, 2.84, 19.6], [1.15, 6.91, 19.76], [5.18, 0.76, 19.76], [2.02, 0.76, 21.26], [4.31, 6.91, 21.26], [2.11, 2.84, 21.42], [4.22, 8.99, 21.42], [0.0, 5.71, 21.42], [0.0, 11.86, 21.42], [0.0, 3.18, 21.42], [0.0, 9.32, 21.42], [2.2, 4.93, 21.58], [4.13, 11.08, 21.58], [3.15, 0.05, 23.2], [3.18, 6.19, 23.2], [1.05, 9.01, 23.31], [5.28, 2.85, 23.31], [3.16, 8.59, 23.24], [3.16, 2.47, 23.25], [1.22, 11.08, 23.25], [5.12, 4.93, 23.27], [0.86, 6.93, 23.26], [5.46, 0.79, 23.22], [4.14, 11.05, 24.78], [2.21, 4.98, 24.85], [6.25, 11.9, 25.08], [0.07, 5.7, 25.06], [6.31, 9.33, 25.16], [0.02, 3.21, 25.17], [4.19, 8.96, 25.09], [2.12, 2.83, 25.09], [4.38, 6.87, 25.21], [1.97, 0.73, 25.21], [4.91, 0.79, 26.47], [1.33, 6.84, 26.81], [5.26, 2.77, 27.04], [0.93, 8.99, 27.05], [3.31, 5.63, 26.71], [3.14, 11.78, 26.63], [3.35, 3.39, 26.63], [2.88, 9.49, 26.6], [5.58, 5.04, 27.26], [0.76, 11.26, 27.21], [4.1, 9.67, 50.84], [2.31, 1.77, 50.76], [5.89, 11.43, 50.76], [0.93, 9.67, 49.18], [4.1, 0.45, 49.17], [5.67, 1.99, 47.63], [2.52, 11.2, 47.63], [4.09, 3.51, 46.14], [0.93, 0.44, 46.14], [2.51, 1.98, 44.64], [5.67, 11.2, 44.64], [0.93, 3.51, 43.14], [4.09, 0.44, 43.14], [5.67, 1.98, 41.64], [2.51, 11.2, 41.64], [4.09, 9.66, 40.14], [0.93, 0.44, 40.14], [2.51, 1.98, 38.64], [5.67, 11.2, 38.64], [0.93, 3.51, 37.14], [4.09, 0.44, 37.14], [5.67, 1.98, 35.64], [2.51, 11.2, 35.64], [4.09, 9.66, 34.14], [0.93, 0.44, 34.14], [2.49, 2.0, 32.71], [5.71, 11.19, 32.64], [0.9, 9.56, 31.09], [4.02, 0.42, 31.26], [5.73, 1.86, 29.68], [2.9, 10.88, 29.79], [0.81, 12.1, 28.86], [4.1, 3.52, 50.84], [2.31, 7.92, 50.76], [5.89, 5.28, 50.76], [0.93, 3.52, 49.18], [4.1, 6.59, 49.17], [5.67, 8.14, 47.63], [2.52, 5.05, 47.63], [4.09, 9.66, 46.14], [0.93, 6.59, 46.14], [2.51, 8.13, 44.64], [5.67, 5.05, 44.64], [0.93, 9.66, 43.14], [4.09, 6.59, 43.14], [5.67, 8.13, 41.64], [2.51, 5.05, 41.64], [4.09, 3.51, 40.14], [0.93, 6.59, 40.14], [2.51, 8.13, 38.64], [5.67, 5.05, 38.64], [0.93, 9.66, 37.14], [4.09, 6.59, 37.14], [5.67, 8.13, 35.64], [2.51, 5.05, 35.64], [4.09, 3.51, 34.14], [0.93, 6.59, 34.14], [2.5, 8.13, 32.65], [5.61, 5.11, 32.59], [0.88, 3.47, 31.23], [3.87, 6.54, 31.02], [5.64, 8.15, 29.39], [2.52, 4.71, 29.62], [0.48, 6.0, 28.36]], "largest_force_eV_per_A": 0.072}, "notes_on_the_results": {"warnings": ["GaSb's bare levels, and so the dipole, are those of its partly filled plane, and may be far from a real surface's. So may the line-up, where the crystals hardly bond.", "Alone, the slab of GaSb has rearranged, moving an atom of Ga by 1.3 Å. Its bare levels are that slab's, and the work is measured against it."]}, "run_times": ["structure search with the learned potential PET-MAD and D3 (184 atoms): 503 s on 16 vCPUs (AMD EPYC).", "r²SCAN+rVV10 potentials and edges of a bulk crystal in our DFT code (30 atoms): 11 s on 16 vCPUs (AMD EPYC).", "HSE06 band edges of a bulk crystal in our DFT code (30 atoms): 59 s on 60 vCPUs (AMD EPYC).", "r²SCAN+rVV10 potentials and edges of a bulk crystal in our DFT code (2 atoms): 4 s on 16 vCPUs (AMD EPYC).", "HSE06 band edges of a bulk crystal in our DFT code (2 atoms): 8 s on 16 vCPUs (AMD EPYC).", "r²SCAN+rVV10 relaxation of a slab in our DFT code, 7 runs (120 to 184 atoms): 546 to 6,007 s each on 16 vCPUs (AMD EPYC, Intel Xeon).", "r²SCAN+rVV10 single point of a slab in our DFT code, 6 runs (120 to 184 atoms): 135 to 3,062 s each on 16 vCPUs (AMD EPYC, Intel Xeon).", "r²SCAN+rVV10 relaxation of a slab in our DFT code (64 atoms): 215 s on 16 vCPUs (AMD EPYC).", "r²SCAN+rVV10 single point of a slab in our DFT code (64 atoms): 34 s on 16 vCPUs (AMD EPYC)."]}